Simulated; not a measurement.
{"material": "amorphous Si₇₀Al₁₈Y₁₂ oxide", "family": "silicate, aluminate and oxynitride glasses", "design": {"Al": 18, "Mg": 0, "Sr": 0, "La": 0, "Y": 12, "Sc": 0, "Ta": 0, "Ti": 0, "nitrogen": 0}, "nominal_atomic_percent": {"Si": 24.56, "Al": 6.32, "Y": 4.21, "O": 64.91}, "method": "One small cell of this glass, which a learned potential quenched from the melt. r²SCAN in the DFT code relaxed the atoms without spin, in a cell whose volume the potential had set, and HSE06 was run on the result. A gap lies between a cell's highest filled and lowest empty levels at Γ, so tail and defect states count. The formation energy is from the elements' crystals and O₂ and N₂ molecules, with no correction. The quench is many orders of magnitude faster than any real melt's, and the glass has no hydrogen or pores, so a deposited film may be denser or lighter. This composition may crystallise or unmix when it is really melted.", "check_against_measurements": "None of these values has been checked against measurements.", "atoms_in_the_cell": {"Al": 5, "O": 52, "Si": 20, "Y": 3}, "shows_crystalline_order": false, "formation_energy_ev_per_atom": -3.003, "r2scan_gap_ev": 4.385, "hse06_gap_ev": 5.477, "relaxation": {"converged": true, "steps": 7, "energy_change_ev": -0.122, "largest_force_left_ev_per_angstrom": 0.046}, "structure_from_the_learned_potential": {"cubic_cell_side_angstrom": 10.485, "positions_angstrom": {"Al": [[3.364, 10.105, 3.539], [8.528, 1.494, 1.033], [6.49, 7.851, 4.295], [0.456, 7.981, 3.449], [4.266, 4.752, 2.187]], "O": [[5.325, 2.367, 6.001], [6.389, 8.857, 0.587], [10.192, 4.173, 7.255], [9.102, 1.61, 2.777], [4.657, 9.961, 2.362], [5.68, 3.842, 8.295], [0.005, 6.864, 8.326], [3.112, 3.419, 2.461], [5.924, 4.808, 2.858], [7.79, 6.466, 3.914], [4.803, 7.655, 4.142], [10.256, 9.347, 2.355], [3.189, 1.527, 7.338], [2.282, 8.394, 3.791], [2.217, 8.084, 7.932], [0.921, 8.511, 10.304], [3.941, 0.209, 5.092], [9.572, 8.323, 4.735], [7.854, 10.014, 9.02], [8.587, 4.076, 3.532], [7.796, 3.272, 6.665], [0.256, 7.094, 1.85], [9.725, 1.658, 7.858], [7.941, 5.43, 1.318], [2.892, 6.627, 5.773], [1.47, 1.09, 9.227], [2.864, 2.605, 4.977], [6.63, 1.563, 8.183], [8.855, 8.231, 0.212], [8.752, 5.123, 9.201], [9.665, 0.782, 10.421], [7.014, 9.232, 3.242], [7.871, 3.019, 0.279], [10.138, 4.083, 0.871], [6.926, 0.759, 1.407], [2.736, 3.351, 9.257], [6.918, 7.864, 5.965], [3.173, 5.67, 8.406], [2.183, 5.504, 0.355], [0.023, 9.659, 8.256], [4.508, 4.575, 0.358], [5.823, 9.66, 7.497], [4.75, 7.334, 7.396], [7.943, 0.186, 6.271], [0.746, 3.149, 3.402], [7.014, 7.64, 8.718], [3.191, 5.919, 3.112], [8.923, 6.163, 6.434], [2.227, 0.886, 3.067], [4.122, 1.277, 9.835], [0.088, 6.222, 4.179], [9.661, 2.275, 5.255]], "Si": [[10.42, 0.67, 8.986], [6.153, 8.067, 7.366], [9.586, 5.596, 7.851], [2.298, 2.432, 3.461], [7.511, 8.67, 9.892], [2.893, 1.758, 8.933], [10.271, 8.405, 0.986], [3.164, 4.817, 9.803], [6.31, 2.874, 7.202], [6.178, 9.854, 1.883], [7.147, 0.102, 7.654], [0.782, 8.272, 8.687], [7.501, 5.127, 2.855], [3.312, 7.097, 4.253], [3.216, 6.912, 7.377], [9.22, 6.707, 4.95], [8.736, 4.455, 0.224], [9.363, 2.829, 6.811], [9.64, 2.839, 3.709], [3.849, 1.622, 5.865]], "Y": [[5.676, 2.682, 10.097], [8.726, 10.33, 4.317], [1.092, 5.098, 2.086]]}}, "structure_relaxed_by_dft": {"cubic_cell_side_angstrom": 10.485, "positions_angstrom": {"Al": [[3.36, 10.108, 3.518], [8.547, 1.494, 1.05], [6.469, 7.818, 4.333], [0.436, 7.965, 3.438], [4.266, 4.776, 2.185]], "O": [[5.372, 2.327, 5.96], [6.385, 8.823, 0.611], [10.196, 4.19, 7.285], [9.125, 1.613, 2.815], [4.673, 9.969, 2.362], [5.659, 3.851, 8.226], [10.455, 6.867, 8.367], [3.101, 3.437, 2.413], [5.934, 4.796, 2.868], [7.784, 6.458, 3.935], [4.792, 7.634, 4.15], [10.246, 9.335, 2.358], [3.217, 1.555, 7.303], [2.275, 8.388, 3.775], [2.182, 8.074, 7.922], [0.924, 8.499, 10.322], [3.946, 0.201, 5.067], [9.559, 8.339, 4.741], [7.824, 10.014, 9.053], [8.613, 4.077, 3.525], [7.81, 3.283, 6.668], [0.225, 7.068, 1.857], [9.731, 1.676, 7.882], [7.956, 5.432, 1.332], [2.856, 6.639, 5.76], [1.503, 1.087, 9.206], [2.938, 2.624, 4.925], [6.65, 1.583, 8.178], [8.854, 8.226, 0.211], [8.718, 5.108, 9.212], [9.696, 0.804, 10.426], [7.008, 9.186, 3.281], [7.836, 3.009, 0.311], [10.126, 4.042, 0.842], [7.009, 0.689, 1.483], [2.799, 3.344, 9.262], [6.912, 7.871, 5.988], [3.175, 5.667, 8.377], [2.116, 5.515, 0.284], [0.014, 9.656, 8.277], [4.486, 4.629, 0.358], [5.826, 9.674, 7.501], [4.719, 7.364, 7.363], [7.945, 0.183, 6.287], [0.764, 3.161, 3.395], [6.983, 7.639, 8.732], [3.176, 5.929, 3.098], [8.911, 6.172, 6.454], [2.234, 0.894, 3.045], [4.172, 1.258, 9.783], [0.081, 6.236, 4.211], [9.705, 2.31, 5.274]], "Si": [[10.447, 0.678, 8.995], [6.124, 8.084, 7.385], [9.567, 5.599, 7.877], [2.321, 2.442, 3.438], [7.5, 8.66, 9.908], [2.936, 1.757, 8.899], [10.27, 8.389, 0.994], [3.141, 4.831, 9.78], [6.315, 2.863, 7.174], [6.195, 9.822, 1.9], [7.14, 0.113, 7.683], [0.773, 8.27, 8.709], [7.513, 5.121, 2.862], [3.293, 7.092, 4.245], [3.192, 6.914, 7.363], [9.222, 6.724, 4.976], [8.718, 4.429, 0.233], [9.372, 2.845, 6.832], [9.67, 2.847, 3.724], [3.876, 1.618, 5.836]], "Y": [[5.63, 2.743, 10.058], [8.674, 10.325, 4.333], [1.093, 5.073, 2.026]]}}, "run_times": ["a learned potential's quench at 7 K/ps in LAMMPS, 4 melts to a run, 4 runs (399 atoms): 3,795 to 3,845 s each on 4 vCPUs (AMD EPYC).", "a learned potential's quench of 6 small cells in LAMMPS (80 atoms): 238 s on 4 vCPUs (AMD EPYC).", "r²SCAN relaxation, 6 runs (77 to 82 atoms): 35 to 85 s each on 16 vCPUs (AMD EPYC, Intel Xeon).", "r²SCAN single point, 6 runs (77 to 82 atoms): 7 to 32 s each on 16 vCPUs (AMD EPYC, Intel Xeon).", "HSE06 single point, 6 runs (77 to 82 atoms): 24 to 56 s each on 16 vCPUs (AMD EPYC)."]}